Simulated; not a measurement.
{"film": "amorphous InGaZnO₄ of low density (5.24 g/cm³)", "defect": "an added H₂ molecule", "series": "H₂ molecules in amorphous InGaZnO₄ of low density (5.24 g/cm³), from site to site", "method": "Plane-wave PAW DFT in our DFT code, at the one k-point (¼, ¼, ¼) and at the film's own fixed lattice. r²SCAN found the structures, with the middle of a smooth cutoff at 330 eV in the searches and then at 540 eV. HSE06, DD-PBE0 and HISS are single points at those structures, at 510 eV. DD-PBE0 has 1/ε∞ = 0.307 of exact exchange, by the film's calculated ε∞, and HISS is a double range-separated hybrid. An even number of electrons was relaxed without spin, and then tested for a lower magnetic state in r²SCAN, but in the hybrids only at saddles with a narrow gap. \"HSE06, relaxed\" is no single point, but has each structure converged again in HSE06. At each charge DFT relaxed starting structures about the site, and for a full shell that stayed there a learned potential proposed more. The lowest form at the site was taken, which needn't be the lowest in the cell. Where hops were searched, it then settled, step by step, into any lower minimum that it reaches with its electrons kept, either over less than 0.2 eV or, if that minimum is no hop away, by a way no higher than its lowest hop. Values are for the settled form unless they say otherwise. Only intact H₂ was searched, and a split pair may lie lower. Its turning is treated as a harmonic vibration, which is crude in a wide void. A hop moves an O or H by over 1.5 Å to another site, or changes what an H is bonded to. It keeps any trapped electrons at every minimum and saddle on its way, and in r²SCAN has a barrier back of at least 0.15 eV. Its barrier is r²SCAN's highest saddle over the start, with no zero-point energy or correction for images. Where it has several, those within 0.1 eV of that one were tested too, and some lower ones, as where its prefactor is large. Its rate adds the waiting time over any of them that lengthens the wait by a quarter or more in some method. An untested one may still be the slowest. A rate is along that one way, and counts no time in any minimum but the start. A hop's end may fall further. A single hop may be undone, so these aren't the activation energies of diffusion. Climbing-image nudged elastic bands (NEBs) ran towards the likeliest neighbouring minima. A saddle was sought at each hump, and any that converged was relaxed down both sides, until saddles, or NEBs with no hump, joined the two ends, or a few rounds had run. The lowest hops found are given, with each sort of end in turn. Rates are from harmonic transition-state theory with quantum modes and no thermal expansion, times Skodje and Truhlar's tunnelling factor for a parabolic barrier. A prefactor is one saddle's rate divided by exp(−barrier/kT), so it includes the zero-point energy, which the barrier leaves out. Every method's rate has r²SCAN's prefactor, in which any other mode within 15 cm⁻¹ of zero counts as 15. The modes are the whole cell's, at the lower cutoff. Structures and charges are r²SCAN's. In, Ga and Zn count as bonded to O within 2.65, 2.35 and 2.5 Å, and to H within 2.45, 2.2 and 2.25. A bond to O is broken or made if it passes that by 0.15 Å on both sides. Coordinates are in Å from the O, the vacant site, the H or the middle of two H.", "film's_making": "The film is modelled by 8 cubic, periodic and stoichiometric cells of 168 atoms, with no surface and no hydrogen of their own. A learned potential cooled each from a melt, at 10 K/ps from 1,900 to 700 K, in a swollen box that it then released, which left it less dense, with wider voids. r²SCAN relaxed the cells to zero pressure, though a cube keeps a shear stress of about 1 GPa, and aged them: it put a vacancy (neutral, and +2) or a proton at each O, or a hydride beside each metal atom, relaxed, undid that and relaxed again, and kept any form that was over 0.04 eV lower with no O–O or metal–metal bond. A wider search can still find lower ones. A sputtered or ALD film isn't made so, and its structure may differ.", "known_errors": "At 34 sites r²SCAN's search was repeated with twice the effort and another seed. Of their 50 lowest barriers, 37 stayed within 0.05 eV. The rest moved by a median of 24%, and three several-fold, mostly as the defect began in another form. At the full cutoff and with opposite finite differences, 12 hops' r²SCAN prefactors moved by 0.08 of a decade (root mean square; 20%), but the harmonic approximation itself wasn't tested. Converged again in cells eight times as large, in r²SCAN at the lower cutoff, 61 barriers moved by 0.10 eV (root mean square; 12% of their mean), and most where the defect rearranges the film widely. Nine more had saddles whose filled level lay over r²SCAN's conduction edge or within 0.3 eV of it, and at least four of those ionised. Even with their electrons kept at the defect, the nine fell by 25% on average (17% in HSE06 at those structures), and two by over 75%. At the same structures, 31 r²SCAN barriers differed in VASP by 0.05 eV (root mean square; 6%). Against the RPA at the same structures, 36 barriers of defects with H were on average 12% lower in r²SCAN, and 7 to 8% in HSE06 and DD-PBE0, while HISS's scattered by 12%. For 24 of bare vacancies, the root mean square difference was 5% in HSE06 and DD-PBE0, 10% in r²SCAN and 14% in HISS.", "lab_check": "We found no measured barrier or rate that is known to be this defect's, so these values are unchecked. Models of films' anneals and transistors' drift that were built on like calculations have missed their tests against measurements.", "cell": {"atoms": "In24 Ga24 Zn24 O96", "side_Å": 13.34, "film's_density_g/cm³": 5.24}, "site": "cell 8, site 122, an O that was chosen beside its cell's widest void", "charges": [{"charge": "0", "start": {"hydrogen_is": "H₂", "hydrogen": [{"nearest_O_Å": 2.782, "other_H_Å": 0.746, "Bader_charge_e": 0.0}, {"nearest_O_Å": 2.529, "other_H_Å": 0.746, "Bader_charge_e": -0.01}]}, "search": "66 relaxations at neighbouring places, 54 NEBs and 55 saddles", "hops": [{"hop": "from H₂ to one H on metal and a hydroxyl", "saddles_on_the_way": 1, "H_moves_Å": [2.31, 1.77], "film's_change": {"furthest_move": "O by 0.67 Å", "move_over_0.5_Å": "2 O and 1 Zn", "bonds_broken": "1 Zn–O"}, "saddle": {"its_unstable_mode_moves_most": "H", "hydrogen": [{"nearest_O_Å": 2.278, "its_metals": "Zn at 1.79 Å (4 O)", "other_H_Å": 0.885, "Bader_charge_e": -0.29}, {"nearest_O_Å": 1.411, "next_O_Å": 2.83, "between_those_O_Å": 3.02, "nearest_O's_metals": "Ga at 1.81 Å (4 O), Zn at 1.92 Å (4 O), Zn at 2.46 Å (4 O)", "its_metals": "Zn at 1.89 Å (4 O)", "other_H_Å": 0.885, "Bader_charge_e": 0.31}], "atoms_within_3.5_Å_of_the_moving_H_xyz": "H 0.00 0.00 0.00; H 0.45 0.18 -0.74; O -0.99 -0.29 0.96; Zn -1.21 0.49 -1.37; Zn -0.92 -2.17 1.31; Ga -1.15 0.78 2.41; O 0.89 -2.62 0.60; O -0.10 1.20 -2.96; O -1.47 -2.99 -0.52; O -2.71 -0.59 -2.00; Ga 0.31 -3.29 -1.03; O -1.82 2.38 1.76; O -2.38 2.06 -1.50", "imaginary_wavenumber_cm⁻¹": 680}, "end": {"hydrogen_is": "one H on metal and a hydroxyl", "hydrogen": [{"nearest_O_Å": 2.403, "its_metals": "Zn at 1.56 Å (3 O)", "other_H_Å": 1.46, "Bader_charge_e": -0.39}, {"nearest_O_Å": 0.985, "next_O_Å": 2.79, "between_those_O_Å": 2.89, "nearest_O's_metals": "Ga at 1.82 Å (4 O), Zn at 1.94 Å (4 O)", "other_H_Å": 1.46, "Bader_charge_e": 0.59}]}, "end_over_the_start_eV": {"r²SCAN": 0.25, "HSE06": 0.24, "DD-PBE0": 0.21, "HISS": 0.2, "HSE06, relaxed": 0.25}, "barrier_eV": {"r²SCAN": 0.84, "HSE06": 0.88, "DD-PBE0": 0.89, "HISS": 0.95, "HSE06, relaxed": 0.9}, "barrier's_range_across_methods": {"eV": 0.1, "percent_of_their_mean": 12}, "repeats": [{"method": "Exact exchange with RPA correlation in our DFT code, on r²SCAN's orbitals, with a screening cutoff of 200 eV and at the same k-point and structures. The program warns of so coarse a mesh, but in one InGaZnO₄ cell a 2×2×2 one moved a level and two barriers by under 0.01 eV (about 1% of a barrier).", "barrier_eV": 1.09}], "zero-point_change_eV": 0.04, "rates": {"100 °C": {"prefactor_THz": 0.31, "log10_of_the_rate_per_second": {"r²SCAN": 0.1, "HSE06": -0.4, "DD-PBE0": -0.5, "HISS": -1.3, "HSE06, relaxed": -0.6}, "range_in_decades": 1.4, "H's_rate_over_D's": 1.9}, "250 °C": {"prefactor_THz": 0.23, "log10_of_the_rate_per_second": {"r²SCAN": 3.3, "HSE06": 2.9, "DD-PBE0": 2.8, "HISS": 2.3, "HSE06, relaxed": 2.7}, "range_in_decades": 1.0, "H's_rate_over_D's": 1.9}, "400 °C": {"prefactor_THz": 0.19, "log10_of_the_rate_per_second": {"r²SCAN": 5.0, "HSE06": 4.7, "DD-PBE0": 4.6, "HISS": 4.2, "HSE06, relaxed": 4.5}, "range_in_decades": 0.8, "H's_rate_over_D's": 1.8}}}, {"hop": "from H₂ to one H on metal and a hydroxyl", "saddles_on_the_way": 2, "H_moves_Å": [3.53, 2.66], "film's_change": {"furthest_move": "O by 1.17 Å", "move_over_0.5_Å": "2 O and 2 Zn", "bonds_broken": "3 Zn–O", "bonds_made": "1 Zn–O"}, "saddle": {"its_unstable_mode_moves_most": "H", "hydrogen": [{"nearest_O_Å": 1.345, "next_O_Å": 2.63, "between_those_O_Å": 2.97, "nearest_O's_metals": "Zn at 1.95 Å (4 O), Zn at 2.04 Å (4 O), In at 2.15 Å (5 O)", "its_metals": "Zn at 1.99 Å (3 O), Zn at 2.10 Å (4 O)", "other_H_Å": 0.927, "Bader_charge_e": 0.32}, {"nearest_O_Å": 2.257, "its_metals": "Zn at 1.72 Å (3 O)", "other_H_Å": 0.927, "Bader_charge_e": -0.32}], "atoms_within_3.5_Å_of_the_moving_H_xyz": "H 0.00 0.00 0.00; H 0.04 -0.60 0.70; O 0.12 0.66 -1.16; Zn -1.58 -0.26 1.18; Zn 0.63 -1.29 -1.53; Zn 1.37 1.96 -0.42; O -2.04 1.53 0.68; O 2.46 -0.90 -0.99; In -1.53 2.02 -1.31; O -2.90 -1.23 0.00; O 0.90 -3.07 -0.52; O -1.21 -0.91 2.96; O 2.22 2.40 1.22", "imaginary_wavenumber_cm⁻¹": 696}, "end": {"hydrogen_is": "one H on metal and a hydroxyl", "hydrogen": [{"nearest_O_Å": 0.976, "next_O_Å": 2.62, "between_those_O_Å": 2.94, "nearest_O's_metals": "Zn at 1.97 Å (4 O), In at 2.14 Å (6 O)", "other_H_Å": 1.565, "Bader_charge_e": 0.54}, {"nearest_O_Å": 2.532, "its_metals": "Zn at 1.67 Å (3 O), Zn at 1.68 Å (3 O)", "other_H_Å": 1.565, "Bader_charge_e": -0.44}]}, "end_over_the_start_eV": {"r²SCAN": 0.36, "HSE06": 0.33, "DD-PBE0": 0.33, "HISS": 0.36, "HSE06, relaxed": 0.33}, "barrier_eV": {"r²SCAN": 0.93, "HSE06": 0.97, "DD-PBE0": 0.99, "HISS": 1.05, "HSE06, relaxed": 0.98}, "barrier's_range_across_methods": {"eV": 0.12, "percent_of_their_mean": 12}, "zero-point_change_eV": 0.03, "rates": {"100 °C": {"prefactor_THz": 0.78, "log10_of_the_rate_per_second": {"r²SCAN": -0.6, "HSE06": -1.3, "DD-PBE0": -1.5, "HISS": -2.2, "HSE06, relaxed": -1.4}, "range_in_decades": 1.6, "H's_rate_over_D's": 1.9}, "250 °C": {"prefactor_THz": 0.55, "log10_of_the_rate_per_second": {"r²SCAN": 2.8, "HSE06": 2.4, "DD-PBE0": 2.2, "HISS": 1.7, "HSE06, relaxed": 2.3}, "range_in_decades": 1.1, "H's_rate_over_D's": 1.9}, "400 °C": {"prefactor_THz": 0.42, "log10_of_the_rate_per_second": {"r²SCAN": 4.7, "HSE06": 4.3, "DD-PBE0": 4.2, "HISS": 3.8, "HSE06, relaxed": 4.3}, "range_in_decades": 0.9, "H's_rate_over_D's": 1.9}}}, {"hop": "H₂ moves to another place", "saddles_on_the_way": 1, "H_moves_Å": [8.81, 8.58], "film's_change": {"furthest_move": "Zn by 0.08 Å"}, "saddle": {"its_unstable_mode_moves_most": "H", "hydrogen": [{"nearest_O_Å": 1.896, "its_metals": "Zn at 2.04 Å (4 O), Zn at 2.14 Å (4 O)", "other_H_Å": 0.759, "Bader_charge_e": 0.07}, {"nearest_O_Å": 2.082, "its_metals": "Zn at 2.00 Å (4 O), Zn at 2.13 Å (4 O)", "other_H_Å": 0.759, "Bader_charge_e": -0.07}], "atoms_within_3.5_Å_of_the_moving_H_xyz": "H 0.00 0.00 0.00; H -0.67 0.06 -0.36; Zn 0.95 0.58 -1.65; O 1.37 -1.37 -0.76; Zn -0.95 1.76 0.75; Ga 0.72 -2.16 0.74; O -1.10 -1.82 1.20; O 0.26 2.34 -0.87; O -2.46 0.64 -0.18; O -0.61 1.03 2.52; Ga -2.74 -0.82 0.82; O 1.26 -1.39 2.35; Zn -0.56 -0.87 2.98; O -0.11 -0.05 -3.16; O 2.80 0.94 -1.25", "imaginary_wavenumber_cm⁻¹": 227}, "end": {"hydrogen_is": "H₂", "hydrogen": [{"nearest_O_Å": 2.29, "other_H_Å": 0.758, "Bader_charge_e": 0.04}, {"nearest_O_Å": 2.609, "its_metals": "Zn at 2.24 Å (3 O)", "other_H_Å": 0.758, "Bader_charge_e": -0.04}]}, "end_over_the_start_eV": {"r²SCAN": -0.1, "HSE06": -0.1, "DD-PBE0": -0.1, "HISS": -0.1, "HSE06, relaxed": -0.1}, "barrier_eV": {"r²SCAN": 1.02, "HSE06": 1.05, "DD-PBE0": 1.04, "HISS": 1.05, "HSE06, relaxed": 1.06}, "barrier's_range_across_methods": {"eV": 0.04, "percent_of_their_mean": 4}, "zero-point_change_eV": 0.1, "rates": {"100 °C": {"prefactor_THz": 0.025, "log10_of_the_rate_per_second": {"r²SCAN": -3.4, "HSE06": -3.7, "DD-PBE0": -3.6, "HISS": -3.7, "HSE06, relaxed": -4.0}, "range_in_decades": 0.5, "H's_rate_over_D's": 0.9}, "250 °C": {"prefactor_THz": 0.039, "log10_of_the_rate_per_second": {"r²SCAN": 0.7, "HSE06": 0.5, "DD-PBE0": 0.6, "HISS": 0.5, "HSE06, relaxed": 0.3}, "range_in_decades": 0.4, "H's_rate_over_D's": 1.1}, "400 °C": {"prefactor_THz": 0.046, "log10_of_the_rate_per_second": {"r²SCAN": 3.0, "HSE06": 2.8, "DD-PBE0": 2.9, "HISS": 2.8, "HSE06, relaxed": 2.7}, "range_in_decades": 0.3, "H's_rate_over_D's": 1.2}}}], "notes": ["It also shifts to and from a neighbouring place, over less than 0.2 eV and with too low a barrier back to count as a hop."]}], "note_on_the_runs": "A run of rough relaxations has up to four, with the time of all and the steps of the longest.", "run_times": ["rough r²SCAN relaxations of a search, in our DFT code, 18 runs (170 atoms): 106 to 730 s each on 8 vCPUs (AMD EPYC, Intel Xeon).", "rough r²SCAN bands, with their saddles and descents, in our DFT code, 54 runs (170 atoms): 114 to 2,631 s each on 8 vCPUs (AMD EPYC, Intel Xeon).", "r²SCAN saddle search and single point, in our DFT code, 3 runs (170 atoms): 234 to 340 s each on 8 vCPUs (AMD EPYC).", "single points in HSE06, DD-PBE0, HISS, with the search for lower states, in our DFT code, 6 runs (170 atoms): 38 to 60 s each on one H200.", "HSE06 saddle search and single point, in our DFT code, 3 runs (170 atoms): 29 to 36 s each on one H200.", "r²SCAN relaxation and single point, in our DFT code, 3 runs (170 atoms): 203 to 221 s each on 8 vCPUs (AMD EPYC).", "HSE06 relaxation and single point, in our DFT code, 3 runs (170 atoms): 22 to 29 s each on one H200.", "the whole cell's rough r²SCAN force constants, by finite differences, in our DFT code, 4 runs (170 atoms): 178 to 184 s each on one H200.", "single point with r²SCAN, then the RPA, in our DFT code, 2 runs (170 atoms): 104 to 113 s each on one H200."]}